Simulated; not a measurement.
{"material": "Pm-3m RuAl(110) on Ia-3 Y₂O₃(110)", "family": "metals on semiconductors and insulators", "design": {"substrate": "Y2O3", "film": "RuAl", "fit": 1}, "method": "One abrupt interface between two stoichiometric slabs in vacuum, at 0 K, with the film strained to the substrate. Indices are on the axes of each space group's standard setting. Each crystal was relaxed beforehand in r²SCAN+rVV10 in VASP. The learned potential PET-MAD ranked its faces and endings, and with D3 chose the arrangement, and but for magnetic metals and some other magnets set the film's thinning and inner displacements and each slab's far face, which DFT holds as they are. r²SCAN+rVV10 in our DFT code (PAW, 480 eV, dipole correction) relaxed up to 6 Å on each side of the interface, and the same atoms of each slab alone, for up to three pairs of endings. The values are those of the pair with the highest work of separation less the cost of its two cuts, which is the potential's less what the bare slabs gain in DFT. Band edges are those of the unstrained bulk crystals in HSE06, plus any spin–orbit shift from r²SCAN in VASP, lined up by the atoms' potentials in each slab's middle, and followed to the interface along any field there.", "check_against_measurements": {"summary": "The barriers were compared with published measurements on 249 pairs, whatever face was measured and with a pair's two barriers related by its measured gap, and were 0.45 eV off for electrons and 0.53 for holes (root mean square), with the largest misses on wide gaps. Their differences between two substrates under one metal beat predicting none, though for electrons only narrowly without the gaps of over 5 eV, but those between two metals on one substrate didn't: they were 0.44 eV off against 0.38, though 70% of those measured at 0.2 eV or more had the right sign. The works were compared with those of 62 pairs, mostly from liquid drops on ceramics or glass and then raised by 28% (the median by which the solid metals' calculated surface energies exceed their liquids' measured surface tensions), and were 0.76 J/m² too high on average, most of all on nitrides, SiC and diamond, and their differences were worse than predicting none (1.04 against 0.54 J/m²). The dipole is unchecked. Where two metals' barriers were calculated to differ by 0.65 eV or more, the measured difference was typically a third of that, so a ranking of metals is the calculation's, and may not hold in real contacts. The 25 electron barriers that were calculated at 0.6 eV or less, with 1.5 eV or more for holes, were 0.5 eV too low on average. About a fifth of the library was added after this comparison: most of its magnets, ordered alloys and semimetals, every crystal of over 24 atoms, and those with Pr, Nd or a noble gas. Eleven electron barriers with those metals, seven of them Cr's, were then 0.77 eV off, or 0.43 without Cr on BN, which was 2.2 eV too low. Three more were stopped unfinished.", "properties": {"electron barrier": {"bar": "missed, with an error in a change of substrate of 0.63 eV, against a bar of 0.40 and 1.31 for predicting no change", "least_change_taken_as_resolved": "0.65 eV"}, "hole barrier": {"bar": "missed, with an error in a change of substrate of 0.80 eV, against a bar of 0.40 and 1.71 for predicting no change", "least_change_taken_as_resolved": "0.8 eV"}}, "failed": {"a barrier's change between two metals on one substrate": "an error of 0.44 eV, against a bar of 0.40 and 0.38 for predicting no change", "work of separation": "an error in a change of 1.04 J/m², against a bar of 0.45 and 0.54 for predicting no change"}}, "known_limit": "Against measurements of liquid metals on crystals with a gap, this method's works of separation did worse than predicting no change. They are those of ideal, clean faces, and can be many times the measured ones, above all on diamond, SiC and nitrides.", "warnings": ["Only those faces of Y₂O₃ that have small cells were tried, so it may have one of lower energy.", "Nothing tests how far the two crystals would react in time, or whether this interface could be grown. Other faces, endings or oxygen contents can give very different values."], "substrate": {"formula": "Y2O3", "space_group": "Ia-3", "lattice_lengths_A": [10.585, 10.585, 10.585], "face": "(110)", "cells_in_the_ending": 1, "outer_planes_before_relaxing": "Y₃O₃, YO₃ at 0.4 Å, YO₃ at 1.9 Å, Y₃O₂ at 2.2 Å", "on_the_relaxed_bare_face": "each element's outermost atom lies at a depth of 0.0 Å for O and 0.1 Å for Y", "hse06_gap_eV": 5.68, "r2scan_rvv10_gap_without_spin_orbit_coupling_eV": 4.61, "spin_orbit_coupling_included": true, "bare_ionisation_energy_eV": 5.93, "bare_electron_affinity_eV": 0.25}, "film": {"formula": "RuAl", "space_group": "Pm-3m", "lattice_lengths_A": [2.979, 2.979, 2.979], "face": "(110)", "cells_in_the_ending": 1, "outer_planes_before_relaxing": "RuAl, RuAl at 2.1 Å", "on_the_relaxed_bare_face": "each element's outermost atom lies at a depth of 0.0 Å for Ru and 0.0 Å for Al", "note": "The lattice lengths are the unstrained crystal's, and the bare levels the strained film's.", "bare_work_function_eV": 4.79}, "fit": "6 cells of RuAl(110) on 1 of Y₂O₃(110), with [001] along [1-1-1], in 79.2 Å² and 172 atoms; the film is strained by +2.6% and +2.6% in the plane and −1.7% along its normal", "values": {"electron_barrier_eV": 2.16, "hole_barrier_eV": 3.52, "work_of_separation_J_per_m2": 1.37, "shortest_distance_across_A": 1.86, "interface_dipole_eV": 2.39}, "standard_errors": {"electron_barrier_eV": 0.01, "hole_barrier_eV": 0.01, "interface_dipole_eV": 0.1, "shortest_distance_across_A": 0.01}, "definitions": {"electron_barrier_eV": "The substrate's conduction edge less the Fermi level.", "hole_barrier_eV": "The Fermi level less the substrate's valence edge.", "work_of_separation_J_per_m2": "The energy to part the interface into two relaxed slabs, with the film still strained.", "shortest_distance_across_A": "The shortest distance between an atom of the substrate and one of the film.", "interface_dipole_eV": "How far joining raises the film's levels against the substrate's, from where a common vacuum level puts them.", "standard_errors": "Rough allowances for tied endings, a field in a slab, charge in r²SCAN's bands or a semimetal's gap on the k-mesh. They aren't statistical, and leave out the method's own error."}, "search": ["the learned potential PET-MAD, with D3's dispersion, relaxed 32 placings of 2 pairs of endings, and has a work of separation of 1.46 J/m² for this one", "Y₂O₃ ends, before relaxing and in one cell of its face, in Y₃O₃, YO₃ at 0.4 Å, YO₃ at 1.9 Å, Y₃O₂ at 2.2 Å", "RuAl ends, before relaxing and in one cell of its face, in RuAl, RuAl at 2.1 Å"], "other_endings": ["in the same DFT with Y₂O₃ ending in YO₃, Y₃O₂ at 0.4 Å, O at 0.6 Å, Y₃O₃ at 2.1 Å, which ranks 0.00 J/m² behind: electron barrier 2.18 eV, hole barrier 3.50 eV, dipole +2.19 eV and work of separation 1.37 J/m², with a bare ionisation energy of 6.10 eV for Y₂O₃ and Al–O nearest across (its joined cell's furthest atom, of Ru, moved 0.43 Å)", "another pair of endings ties with the first, in this ranking or in the potential's alone, so its values could have come first"], "bonding": "shortest distance across 1.86 Å (Al–O, the film's atom first); contacts within 1.17 times their covalent radii and 0.7 Å of both atoms' shortest: Al–O 2.5 per nm² at 1.86–1.87 Å, Ru–O 1.3 per nm² at 2.15 Å, Al–Y 5.0 per nm² at 2.89–3.61 Å, Ru–Y 3.8 per nm² at 2.94–3.02 Å", "structure": {"cell_A": [[9.167, 0.0, 0.0], [-3.056, 8.643, 0.0], [0.0, 0.0, 43.2]], "symbols": "O Y O O Y Y O O Y O Y O O O Y Y O O O Y O Y O O Y Y O O Y O Y O O O Y Y O O O Y O Y O O Y Y O O Y O Y O O O Y Y O O O Y O Y O O Y Y O O Y O Y O O O Y Y O O O Y O Y O O Y Y O O Y O Y O O O Y Y O O O Y Ru Al Ru Al Ru Al Ru Al Ru Al Ru Al Ru Al Ru Al Ru Al Ru Al Ru Al Ru Al Ru Al Ru Al Ru Al Ru Al Ru Al Ru Al Ru Al Ru Al Ru Al Ru Al Ru Al Ru Al Ru Al Ru Al Ru Al Ru Al Ru Al Ru Al Ru Al Ru Al Ru Al Ru Al Ru Al Ru Al", "substrate_atoms": 100, "positions_from_the_learned_potential_A": [[0.86, 4.26, 6.71], [4.31, 0.22, 6.9], [3.83, 2.34, 6.77], [6.65, 5.92, 6.93], [1.54, 2.23, 7.08], [4.61, 6.53, 7.1], [2.45, 6.98, 6.97], [-0.66, 1.96, 7.28], [-1.24, 4.17, 7.25], [2.27, 0.02, 7.32], [1.72, 5.35, 8.42], [5.25, 7.83, 8.65], [5.25, 0.82, 8.72], [4.04, 5.23, 8.7], [4.41, 3.0, 8.81], [-1.72, 7.27, 8.73], [6.6, 3.38, 8.95], [2.09, 3.11, 8.99], [-0.47, 5.4, 8.95], [7.48, 1.26, 9.06], [-0.73, 8.54, 10.36], [4.38, 6.63, 10.49], [2.06, 6.44, 10.44], [-0.46, 2.31, 10.63], [-1.51, 4.33, 10.7], [4.58, 0.0, 10.72], [6.59, 6.34, 10.77], [4.05, 2.21, 10.94], [1.74, 2.03, 10.93], [6.85, 0.08, 11.03], [-1.33, 7.42, 12.32], [6.58, 3.24, 12.4], [4.05, 5.59, 12.41], [-0.47, 5.26, 12.49], [1.73, 5.68, 12.57], [7.84, 1.36, 12.57], [2.06, 3.47, 12.65], [0.86, 7.84, 12.72], [0.86, 0.81, 12.73], [4.38, 3.38, 12.81], [3.92, 8.64, 14.12], [7.44, 4.46, 14.2], [-2.33, 6.71, 14.2], [3.78, 1.84, 14.36], [4.58, 6.48, 14.44], [1.53, 2.16, 14.44], [-0.73, 2.48, 14.52], [2.33, 6.25, 14.68], [1.73, 8.5, 14.68], [5.25, 4.33, 14.76], [7.84, 0.94, 16.07], [2.19, 3.52, 16.15], [-0.86, 5.12, 16.15], [0.99, 0.85, 16.23], [-1.73, 7.28, 16.31], [4.38, 2.96, 16.31], [0.47, 7.7, 16.39], [5.12, 7.38, 16.47], [5.64, 1.08, 16.47], [1.33, 5.54, 16.55], [5.38, 4.23, 17.86], [1.33, 2.3, 17.94], [8.17, 2.12, 17.94], [2.58, 6.62, 18.1], [4.58, 0.0, 18.18], [-1.53, 4.32, 18.18], [3.53, 2.02, 18.26], [-2.06, 6.52, 18.42], [4.78, 6.34, 18.42], [0.73, 4.41, 18.5], [4.78, 3.11, 19.8], [0.48, 7.57, 19.91], [1.0, 1.28, 19.93], [5.63, 0.94, 20.0], [7.83, 1.36, 20.03], [1.72, 5.68, 20.04], [5.13, 7.79, 20.11], [6.97, 3.54, 20.25], [3.89, 5.11, 20.18], [-1.73, 7.71, 20.25], [0.9, 4.32, 21.68], [4.41, 0.13, 21.71], [3.75, 2.37, 21.7], [6.89, 6.14, 21.8], [1.51, 2.15, 21.96], [4.58, 6.43, 21.92], [2.34, 6.82, 22.0], [8.45, 1.98, 22.12], [-1.31, 4.19, 22.24], [2.22, 0.01, 22.26], [1.76, 5.32, 23.54], [5.33, 7.84, 23.41], [5.3, 0.85, 23.69], [3.99, 5.01, 23.47], [4.39, 2.92, 23.73], [-1.76, 7.3, 23.64], [6.69, 3.33, 24.0], [1.95, 2.97, 24.13], [-0.45, 5.54, 23.93], [7.45, 1.07, 23.84], [-0.46, 7.55, 36.49], [1.07, 1.07, 36.47], [2.59, 1.07, 34.44], [-1.99, 7.55, 34.47], [-0.46, 7.55, 32.41], [1.06, 1.07, 32.39], [2.61, 1.09, 30.36], [-1.98, 7.55, 30.37], [-0.42, 7.5, 28.34], [1.17, 1.0, 28.36], [2.52, 0.98, 26.2], [-2.01, 7.55, 26.5], [-0.46, 3.23, 36.49], [7.18, 5.39, 36.47], [-0.46, 5.39, 34.44], [7.18, 3.23, 34.47], [-0.46, 3.23, 32.41], [7.18, 5.39, 32.39], [-0.46, 5.37, 30.3], [7.22, 3.23, 30.32], [-0.47, 3.19, 27.94], [7.18, 5.39, 28.2], [-0.43, 5.46, 26.04], [7.0, 3.42, 25.84], [5.65, 7.55, 36.49], [7.18, 1.07, 36.47], [8.7, 1.07, 34.44], [4.12, 7.55, 34.47], [5.65, 7.55, 32.41], [7.18, 1.07, 32.39], [8.7, 1.09, 30.31], [4.1, 7.55, 30.38], [5.62, 7.57, 28.35], [7.05, 1.02, 28.31], [8.73, 1.23, 26.45], [4.12, 7.68, 26.33], [5.65, 3.23, 36.49], [4.12, 5.39, 36.47], [5.65, 5.39, 34.44], [4.12, 3.23, 34.47], [5.65, 3.23, 32.41], [4.12, 5.39, 32.39], [5.68, 5.38, 30.34], [4.13, 3.23, 30.32], [5.75, 3.23, 28.27], [4.15, 5.38, 28.36], [5.5, 5.5, 26.22], [4.12, 3.18, 26.55], [2.59, 7.55, 36.49], [4.12, 1.07, 36.47], [5.65, 1.07, 34.44], [1.06, 7.55, 34.47], [2.59, 7.55, 32.41], [4.12, 1.07, 32.39], [5.64, 1.09, 30.35], [1.07, 7.55, 30.38], [2.57, 7.53, 28.32], [4.1, 1.05, 28.27], [5.53, 1.02, 26.12], [1.08, 7.53, 26.28], [2.59, 3.23, 36.49], [1.07, 5.39, 36.47], [2.59, 5.39, 34.44], [1.06, 3.23, 34.47], [2.59, 3.23, 32.41], [1.06, 5.39, 32.39], [2.57, 5.37, 30.34], [1.01, 3.22, 30.33], [2.49, 3.24, 28.28], [1.07, 5.38, 28.2], [2.79, 5.44, 26.26], [1.3, 3.27, 25.86]], "relaxed_positions_A": [[0.86, 4.26, 6.71], [4.31, 0.22, 6.9], [3.83, 2.34, 6.77], [6.65, 5.92, 6.93], [1.54, 2.23, 7.08], [4.61, 6.53, 7.1], [2.45, 6.98, 6.97], [-0.66, 1.96, 7.28], [-1.24, 4.17, 7.25], [2.27, 0.02, 7.32], [1.72, 5.35, 8.42], [5.25, 7.83, 8.65], [5.25, 0.82, 8.72], [4.04, 5.23, 8.7], [4.41, 3.0, 8.81], [-1.72, 7.27, 8.73], [6.6, 3.38, 8.95], [2.09, 3.11, 8.99], [-0.47, 5.4, 8.95], [7.48, 1.26, 9.06], [-0.73, 8.54, 10.36], [4.38, 6.63, 10.49], [2.06, 6.44, 10.44], [-0.46, 2.31, 10.63], [-1.51, 4.33, 10.7], [4.58, 0.0, 10.72], [6.59, 6.34, 10.77], [4.05, 2.21, 10.94], [1.74, 2.03, 10.93], [6.85, 0.08, 11.03], [-1.33, 7.42, 12.32], [6.58, 3.24, 12.4], [4.05, 5.59, 12.41], [-0.47, 5.26, 12.49], [1.73, 5.68, 12.57], [7.84, 1.36, 12.57], [2.06, 3.47, 12.65], [0.86, 7.84, 12.72], [0.86, 0.81, 12.73], [4.38, 3.38, 12.81], [3.92, 8.64, 14.12], [7.44, 4.46, 14.2], [-2.33, 6.71, 14.2], [3.78, 1.84, 14.36], [4.58, 6.48, 14.44], [1.53, 2.16, 14.44], [-0.73, 2.48, 14.52], [2.33, 6.25, 14.68], [1.73, 8.5, 14.68], [5.25, 4.33, 14.76], [7.84, 0.94, 16.07], [2.19, 3.52, 16.15], [-0.86, 5.12, 16.15], [0.99, 0.85, 16.23], [-1.73, 7.28, 16.31], [4.38, 2.96, 16.31], [0.47, 7.7, 16.39], [5.12, 7.38, 16.47], [5.64, 1.08, 16.47], [1.33, 5.54, 16.55], [5.38, 4.23, 17.86], [1.33, 2.3, 17.94], [8.17, 2.12, 17.94], [2.58, 6.62, 18.1], [4.58, 0.0, 18.18], [-1.53, 4.32, 18.18], [3.53, 2.02, 18.26], [-2.06, 6.52, 18.42], [4.78, 6.34, 18.42], [0.73, 4.41, 18.5], [4.78, 3.11, 19.8], [0.48, 7.57, 19.9], [1.01, 1.29, 19.92], [5.64, 0.95, 19.99], [7.84, 1.37, 20.04], [1.73, 5.69, 20.05], [5.13, 7.8, 20.09], [6.97, 3.53, 20.23], [3.89, 5.12, 20.17], [-1.73, 7.72, 20.26], [0.92, 4.32, 21.67], [4.41, 0.14, 21.71], [3.76, 2.38, 21.69], [6.89, 6.14, 21.78], [1.52, 2.15, 21.96], [4.59, 6.45, 21.91], [2.34, 6.83, 21.98], [8.45, 1.99, 22.11], [-1.29, 4.19, 22.23], [2.22, 0.01, 22.26], [1.77, 5.33, 23.53], [5.36, 7.89, 23.35], [5.33, 0.87, 23.65], [4.0, 5.03, 23.47], [4.41, 2.95, 23.71], [-1.75, 7.29, 23.63], [6.7, 3.34, 23.99], [1.95, 3.02, 24.11], [-0.44, 5.53, 23.9], [7.47, 1.08, 23.85], [-0.49, 7.52, 36.56], [1.04, 1.04, 36.54], [2.57, 1.04, 34.51], [-2.02, 7.52, 34.54], [-0.49, 7.52, 32.48], [1.04, 1.04, 32.46], [2.59, 1.07, 30.42], [-2.0, 7.54, 30.44], [-0.45, 7.47, 28.4], [1.15, 0.96, 28.42], [2.48, 0.92, 26.25], [-2.06, 7.52, 26.53], [-0.49, 3.2, 36.56], [7.15, 5.36, 36.54], [-0.49, 5.36, 34.51], [7.15, 3.2, 34.54], [-0.49, 3.2, 32.48], [7.15, 5.36, 32.46], [-0.5, 5.35, 30.35], [7.2, 3.2, 30.36], [-0.5, 3.15, 28.0], [7.16, 5.34, 28.2], [-0.45, 5.48, 26.05], [6.97, 3.45, 25.83], [5.62, 7.52, 36.56], [7.15, 1.04, 36.54], [8.68, 1.04, 34.51], [4.09, 7.52, 34.54], [5.62, 7.52, 32.48], [7.15, 1.04, 32.46], [8.67, 1.05, 30.37], [4.07, 7.52, 30.45], [5.6, 7.52, 28.43], [7.01, 1.0, 28.36], [8.72, 1.25, 26.49], [4.1, 7.71, 26.42], [5.62, 3.2, 36.56], [4.09, 5.36, 36.54], [5.62, 5.36, 34.51], [4.09, 3.2, 34.54], [5.62, 3.2, 32.48], [4.09, 5.36, 32.46], [5.67, 5.36, 30.39], [4.1, 3.23, 30.37], [5.7, 3.2, 28.33], [4.11, 5.34, 28.41], [5.44, 5.47, 26.27], [4.09, 3.13, 26.58], [2.57, 7.52, 36.56], [4.09, 1.04, 36.54], [5.62, 1.04, 34.51], [1.04, 7.52, 34.54], [2.56, 7.52, 32.48], [4.09, 1.04, 32.46], [5.6, 1.07, 30.42], [1.04, 7.53, 30.44], [2.55, 7.5, 28.38], [4.09, 1.01, 28.32], [5.52, 1.03, 26.14], [1.07, 7.51, 26.33], [2.57, 3.2, 36.56], [1.04, 5.36, 36.54], [2.57, 5.36, 34.51], [1.04, 3.2, 34.54], [2.56, 3.2, 32.48], [1.04, 5.36, 32.46], [2.53, 5.35, 30.39], [0.98, 3.2, 30.36], [2.48, 3.2, 28.33], [1.03, 5.34, 28.21], [2.77, 5.44, 26.31], [1.29, 3.26, 25.85]], "largest_force_eV_per_A": 0.065}, "run_times": ["structure search with the learned potential PET-MAD and D3 (172 atoms): 446 s on 16 vCPUs (AMD EPYC).", "r²SCAN+rVV10 potentials and edges of a bulk crystal in our DFT code (40 atoms): 9 s on 16 vCPUs (AMD EPYC).", "HSE06 band edges of a bulk crystal in our DFT code (40 atoms): 12 s on 60 vCPUs (AMD EPYC).", "r²SCAN+rVV10 relaxation of a slab in our DFT code, 5 runs (72 to 172 atoms): 59 to 904 s each on 16 vCPUs (AMD EPYC, Intel Xeon).", "r²SCAN+rVV10 single point of a slab in our DFT code, 5 runs (72 to 172 atoms): 48 to 373 s each on 16 vCPUs (AMD EPYC)."]}